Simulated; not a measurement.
{"capacitor": "A film of wurtzite Al₀.₆₇Sc₀.₃₃N (0001), 8 cation planes thick, at the polar bulk's lattice, between Pt(111) electrodes, polarised upwards, with one N moved from the film's outermost layer into the electrode at the bottom face", "model": "It's a periodic stack at 0 K, which starts as one domain with abrupt, coherent interfaces, though the search may move their outermost anions. One slab of the electrode joins the film's top to the next image's bottom, which shorts the capacitor. The cell's area is 55.3 Å², each plane has 6 of the film's cations, and the electrodes are strained onto it. The alloy is one ordered arrangement, with the same composition in every layer, and its rarer cations in zigzag chains of neighbours across the film, so its gap can differ from a random alloy's. Unless a change is named, the film starts stoichiometric, in whole bilayers. Polarisation is counted from the flat, layered form's, so it points to the metal-polar face.", "method": "Plane-wave PAW DFT in VASP 6.6.1 at 520 eV, with 3 irreducible k-points, Gaussian smearing of 0.15 eV and no spin. For each face the learned potential PET-MAD proposed structures, from a basin-hopping search of the registry and the outermost atoms' places, at one orientation of the electrode. Where it found several low ones, they were ranked by three DFT steps each, in a film of 6 cation planes whose middle was held as in the bulk. The whole stack's atoms and its third cell vector were then relaxed in r²SCAN+rVV10, with PET-MAD proposing the steps. Every other method is a single point on that structure. In that relaxed stack PET-MAD tried 6 anions to take and 24 places for the atom. After three DFT steps its best starts had 0.00 eV and 0.04 eV over the one that was relaxed in r²SCAN+rVV10, as a neutral cell. The defect repeats every 55 Å² (1.8×10¹⁴ cm⁻²), with its nearest image 5.6 Å away. A defect can trade electrons with the electrodes, and a charged one is then a sheet of charge, which can cost more than a dilute one would. No atom enters or leaves the cell. Where atoms took each other's sites, the defect is given where it ended. The emptied site is carried with the cation planes beside it. The bands' shifts are those of the electrostatic potential at the cations. A barrier is the distance from the Fermi level to the film's band edge, extrapolated to its outermost cations along the straight line of the electrostatic potential at its middle's atoms, whose slope is the field. In a polar (001) fluorite that line is fitted with a tail from each face, which falls to 31% a plane, so its field is the one that the middle would have without the faces' distortions. r²SCAN+rVV10's edges are those of a crystal that repeats the film's middle, on a Γ-centred mesh and without spin–orbit coupling. A layer's offset is null where it lacks a fifth or more of the bulk's anions.", "known_errors": "These energies have no measured values to be checked against. Faces of nearly the same energy can have very different barriers, and the search can miss a lower one. Between HfO₂, Hf₀.₅Zr₀.₅O₂ and ZrO₂ on one electrode, beyond the usual shift between those films, 30% of the barriers differed by over 0.25 eV (14% of their mean), and the worst by 2.5 eV, which can reverse the change on switching. So such a difference may come from the face that was found, and not from the film or electrode.", "numerical_checks": "The relaxation took 4 DFT points, and left a largest force of 0.024 eV/Å. A single point with spin kept some moments, but changed the energy by under 0.005 eV a cell, which is too little to tell whether the stack is magnetic.", "the_film's_bulk": {"lattice": "stress-free", "atoms_in_its_cell": 12, "that_cell's_r²SCAN+rVV10_edges_A": [5.636, 5.657, 4.96], "angles_deg": [90.0, 90.0, 119.9], "gaps_eV": {"r²SCAN+rVV10": 3.28, "PBEsol": 2.8, "LDA": 2.75, "RPBE": 2.94, "TASK": 3.93, "HSE06": 4.2}, "the_polar_phase's_r²SCAN+rVV10_polarisation_across_the_film_uC_per_cm2": 106.3, "its_PBEsol_optical_permittivity": 5.7}, "the_electrodes": {"crystal": "fcc Pt", "face": "Pt(111)", "r²SCAN+rVV10_bulk_a_b_c_A": [3.935, 3.935, 3.935], "principal_strains_to_fit_the_film_percent": [1.8, 1.3], "atomic_planes": 5, "atoms_in_its_first_plane": {"Pt": 8}}, "energy_to_make_it_eV": {"r²SCAN+rVV10": 1.98, "PBEsol": 1.88, "LDA": 1.82, "RPBE": 2.05, "the_methods_agree_in_sign": "yes", "PBEsol_on_a_finer_k-mesh": 1.89, "r²SCAN+rVV10_with_spin": 2.0}, "without_the_defect": {"outcome": "It stays polar, with 102% of the bulk's polarisation across its middle.", "r²SCAN+rVV10_barriers_at_the_bottom_and_top_eV": {"for_electrons": [1.89, 2.22], "for_holes": [1.45, 1.12]}, "r²SCAN+rVV10_upward_field_MV_per_cm": 1.9}, "r²SCAN+rVV10_surroundings": {"the_emptied_site": {"height_above_the_bottom_cation_plane_A": -0.51, "its_nearest_atoms_before_A": "Al 1.85; Al 1.85; Pt 2.09; Sc 2.14; N 2.98", "and_after_A": "Pt 1.32; Al 1.87; Al 1.89; Sc 2.19; N 2.88; N 2.93"}, "the_moved_or_added_atom": {"height_above_the_bottom_cation_plane_A": -4.02, "its_nearest_atoms_A": "Pt 1.94; Pt 1.94; Pt 1.96; Pt 1.96", "Bader_charge_e": -0.68, "depth_past_the_electrode's_first_plane_of_metal_A": 1.58}, "electrons_that_the_electrode's_own_atoms_gain_at_the_bottom_and_top_by_Bader": [0.76, 0.06], "cation_planes_from_the_bottom": {"height_A": [0.0, 2.48, 4.98, 7.47, 9.95, 12.43, 14.91, 17.45], "cations'_offset_above_their_layer's_anions_A": [0.36, 0.51, 0.52, 0.51, 0.51, 0.51, 0.51, 0.56], "that_offset_in_the_bulk_A": [0.5, 0.5, 0.5, 0.5, 0.5, 0.5, 0.5, 0.5], "states_at_the_Fermi_level_per_eV_and_cation": [0.02, 0.0028, 0.00034, 8.3e-05, 0.00032, 0.0008, 0.01, 0.019], "cations'_mean_Bader_charge_e": [2.2, 2.23, 2.23, 2.23, 2.23, 2.23, 2.23, 2.19], "that_offset_without_the_defect_A": [0.44, 0.52, 0.52, 0.51, 0.51, 0.51, 0.51, 0.56], "the_defect's_shift_of_the_bands_against_the_Fermi_level_eV": [-0.36, -0.05, 0.02, 0.0, -0.01, -0.02, -0.02, -0.01]}}, "r²SCAN+rVV10_structure": {"formula": "Sc16N48Al32Pt40", "cell_A": [[5.636, 0.0, 0.0], [0.0, 9.81, 0.0], [1.564, -0.829, 31.526]], "only_these_atoms_are_printed": "those within 4.5 Å of the defect", "the_emptied_site_x_y_z_A": [1.79, 6.74, -0.51], "atoms_x_y_z_A": "Pt 4.26 4.25 -7.12; Pt 0.03 6.69 -7.12; Pt 2.84 6.77 -7.10; Pt 1.45 4.27 -7.08; Pt 2.91 3.31 -4.92; Pt 0.04 8.33 -4.91; Pt 1.45 0.96 -4.88; Pt 4.20 6.02 -4.87; Pt 0.05 3.29 -4.87; Pt 1.52 6.03 -4.84; Pt 2.82 8.41 -4.75; N 0.05 5.06 -4.02; Pt 5.56 0.16 -2.86; Pt 2.83 4.87 -2.84; Pt 4.27 2.44 -2.55; Pt 1.50 2.56 -2.52; Pt 4.36 7.62 -2.49; Pt 2.47 9.60 -2.35; Pt 5.43 4.98 -2.10; Pt 1.68 6.98 -1.80; N 1.75 3.04 -0.48; N 4.64 8.03 -0.48; N 2.10 0.02 -0.20; Sc 5.62 0.06 -0.17; Sc 2.79 4.83 -0.15; N 4.88 4.90 -0.02; Al 2.88 8.18 0.04; Al 0.00 6.60 0.05; Al 0.02 3.21 0.14; N 2.97 7.95 1.89; N 0.21 6.73 1.90; N 2.68 4.87 2.04; N 5.52 0.00 2.06; Sc 4.80 4.91 2.34; Sc 1.97 9.77 2.39; Al 4.75 8.14 2.50; Al 1.94 6.54 2.54"}, "notes_on_the_results": {"doubts": ["In this stack, the bottom electrode's plane 1, counted from the film, rearranged, with atoms 0.4 Å (rms) from its crystal's sites."]}, "run_times": ["r²SCAN+rVV10 relaxation of the film's bulk crystal in VASP (12 atoms): 1,844 s on 32 vCPUs (AMD EPYC).", "r²SCAN+rVV10, PBEsol, LDA, RPBE, TASK band edges of the film's bulk crystal in VASP (12 atoms): 82 s on 32 vCPUs (Intel Xeon).", "HSE06 band edges of the film's bulk crystal in VASP (12 atoms): 927 s on 32 vCPUs (AMD EPYC).", "r²SCAN+rVV10 Berry phases and PBEsol optical permittivity of the film's bulk crystal in VASP (12 atoms): 672 s on 32 vCPUs (AMD EPYC).", "r²SCAN+rVV10 relaxation of an electrode's bulk crystal in VASP (4 atoms): 309 s on 16 vCPUs (AMD EPYC).", "search for an interface's structure with the learned potential PET-MAD, 2 runs (88 atoms): 387 to 503 s each on 32 vCPUs (AMD EPYC, Intel Xeon).", "first relaxation of a capacitor with the learned potential PET-MAD, 7 runs (112 to 136 atoms): 14 to 24 s each on 8 vCPUs (AMD EPYC).", "r²SCAN+rVV10 relaxation of a capacitor in VASP, with steps from PET-MAD, 9 runs (112 to 136 atoms): 1,285 to 2,567 s each on 32 vCPUs (AMD EPYC, Intel Xeon).", "search for a defect's site with the learned potential PET-MAD (136 atoms): 149 s on 32 vCPUs (Intel Xeon).", "r²SCAN+rVV10 single point of a capacitor in VASP, with Bader charges by critic2, 2 runs (136 atoms): 625 to 1,056 s each on 32 vCPUs (AMD EPYC).", "PBEsol, LDA, RPBE single points of a capacitor in VASP, 2 runs (136 atoms): 996 to 1,230 s each on 32 vCPUs (AMD EPYC, Intel Xeon).", "PBEsol single point of a capacitor in VASP, 2 runs (136 atoms): 926 to 1,068 s each on 32 vCPUs (AMD EPYC).", "r²SCAN+rVV10 single point of a capacitor with spin in VASP, 2 runs (136 atoms): 2,145 to 4,445 s each on 32 vCPUs (Intel Xeon).", "TASK single point of a capacitor in VASP (136 atoms): 928 s on 32 vCPUs (Intel Xeon).", "r²SCAN+rVV10 band edges and Berry phase of a crystal that repeats the film's middle in VASP (12 atoms): 83 s on 32 vCPUs (AMD EPYC)."]}